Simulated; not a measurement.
{"series": "Local modes of F_i in bixbyite In₂O₃, by charge", "what_changes": "the charge", "about": "These values are gathered from the members' own records, and the series may have further members that aren't given here. A pair of members is compared in the methods that have both. The methods disagree on it if two put it in opposite orders, each by more than any stated margin, and it's otherwise too close to tell if one is within that margin. Signs are counted likewise. A percentage is null where the mean size is within the margin. Agreement between methods doesn't show that they're right.", "quantities": [{"quantity": "the harmonic wavenumber of the highest local vibrational mode of the defect's light atoms and their neighbours, in cm⁻¹", "methods_and_checks": ["Plane-wave PAW DFT in VASP, by finite displacements, in cells of 64 to 224 sites. Each method relaxes the defect itself, on one fixed lattice. A mode counts as local only outside the host's phonon bands, so a defect with none may still vibrate faster than one whose mode lies in a gap between them. Another method's value is for the mode that is highest in r²SCAN, though it may not be that method's own highest. It's r²SCAN's value times their ratio, which may be from a smaller cell or fewer k-points. A small v is a vacancy. For modes of heavier atoms, r²SCAN passed a check against 45 measured lines in semiconductors, with none in an oxide. It found no mode for one. Its harmonic values of the rest were 2.0% off on average and 9% at worst, and its changes between defects in one host were 8% off, with the right sign in 269 of the 270 that were over 3%. HSE06 was about 2% off, and PBEsol and RPBE 3 to 4% too low."], "members": [{"member": "-1", "note": "In r²SCAN it lies 4% above the host's phonon bands, but so near them that the longest longitudinal optical waves, which the cell lacks, may reach it. It's mostly a motion of the atoms about the light ones. It probably has at least one mode outside the host's bands that wasn't calculated, and so isn't listed.", "r²SCAN": 653.0, "HSE06": 653.0, "PBEsol": 631.0, "RPBE": 649.0}, {"member": "0", "note": "In r²SCAN it lies 7% above the host's phonon bands. It's mostly a motion of the atoms about the light ones.", "r²SCAN": 671.0, "HSE06": 670.0, "RPBE": 664.0}], "agreement": {"margin": 10.0, "all methods": {"on_each_member's_sign": {"agree": 2, "disagree": 0}, "on_each_pair's_order": {"agree": 1, "disagree": 0}}, "HSE06 against r²SCAN": {"on_each_member's_sign": {"agree": 2, "disagree": 0}, "on_each_pair's_order": {"agree": 1, "disagree": 0}, "mean_difference": -0.5, "mean_absolute_difference_as_percent_of_the_mean_size": 0.1, "mean_absolute_difference_in_changes_between_members_as_percent_of_their_mean_size": 5.6}, "RPBE against r²SCAN": {"on_each_member's_sign": {"agree": 2, "disagree": 0}, "on_each_pair's_order": {"agree": 1, "disagree": 0}, "mean_difference": -5.5, "mean_absolute_difference_as_percent_of_the_mean_size": 0.8, "mean_absolute_difference_in_changes_between_members_as_percent_of_their_mean_size": 16.7}}}]}